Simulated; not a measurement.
{"series": "Single impacts of H on bare Ru(0001), along the normal, aimed at point 1 of an evenly scattered sequence", "what_changes": "the impact's energy", "about": "These values are gathered from the members' own records, and the series may have further members that aren't given here. A pair of members is compared in the methods that have both. The methods disagree on it if two put it in opposite orders, each by more than any stated margin, and it's otherwise too close to tell if one is within that margin. Signs are counted likewise. A percentage is null where the mean size is within the margin. Agreement between methods doesn't show that they're right.", "quantities": [{"quantity": "the share of its energy that the projectile takes away, in %", "methods_and_checks": ["Each value is from one trajectory of a neutral atom into a slab at rest, by Born–Oppenheimer dynamics in VASP in the functional that is named. It hasn't been checked against measurements. The periodic cells are small, which can change what leaves and the damage. Such cells were tested against much larger ones with Ar, on a learned potential. Where either cell lost an atom off its top, both lost as many in about 70%. The counts of broken bonds differed by 28% of their mean. Bonds are judged by distance."], "members": [{"member": "5 eV", "note": "In r²SCAN: The H is reflected, and keeps 4.78 eV (95.6% of its energy). Nothing else leaves within 93 fs. No bond is left broken or new. The share leaves out the H's loss to the metal's electrons, which may well be the larger. Its own record lists a doubt.", "r²SCAN": 95.6}, {"member": "25 eV", "note": "In r²SCAN: The H is reflected, and keeps 23.89 eV (95.6% of its energy). Nothing else leaves within 77 fs. No bond is left broken or new. The share leaves out the H's loss to the metal's electrons, which may well be the larger.", "r²SCAN": 95.6}]}, {"quantity": "the projectile's greatest depth beneath the host's highest atom, in Å", "methods_and_checks": ["Each value is from one trajectory of a neutral atom into a slab at rest, by Born–Oppenheimer dynamics in VASP in the functional that is named. It hasn't been checked against measurements."], "members": [{"member": "5 eV", "note": "Its own record lists a doubt.", "r²SCAN": -0.6}, {"member": "25 eV", "r²SCAN": 1.25}]}, {"quantity": "the greatest kinetic energy of any of the slab's atoms, in eV", "methods_and_checks": ["Each value is from one trajectory of a neutral atom into a slab at rest, by Born–Oppenheimer dynamics in VASP in the functional that is named. It hasn't been checked against measurements."], "members": [{"member": "5 eV", "note": "Its own record lists a doubt.", "r²SCAN": 0.1}, {"member": "25 eV", "r²SCAN": 0.73}]}, {"quantity": "the potential energy at the step with the greatest force on the projectile, in eV", "methods_and_checks": ["Single points in VASP on structures from one r²SCAN trajectory for each member, counted from the slab at rest and the projectile far away. All the methods share those structures, and what an impact leaves is partly chance, so their agreement doesn't make a jump between members a trend. No such energy has been checked against a measurement."], "members": [{"member": "5 eV", "note": "Its own record lists a doubt.", "r²SCAN": 2.08, "r²SCAN+rVV10": 2.05, "PBEsol": 2.0, "RPBE": 2.41}, {"member": "25 eV", "r²SCAN": 18.39, "r²SCAN+rVV10": 18.37, "PBEsol": 18.37, "RPBE": 18.79}], "agreement": {"margin": 0.2, "all methods": {"on_each_member's_sign": {"agree": 2, "disagree": 0}, "on_each_pair's_order": {"agree": 1, "disagree": 0}}, "r²SCAN+rVV10 against r²SCAN": {"on_each_member's_sign": {"agree": 2, "disagree": 0}, "on_each_pair's_order": {"agree": 1, "disagree": 0}, "mean_difference": -0.025, "mean_absolute_difference_as_percent_of_the_mean_size": 0.2, "mean_absolute_difference_in_changes_between_members_as_percent_of_their_mean_size": 0.1}, "PBEsol against r²SCAN": {"on_each_member's_sign": {"agree": 2, "disagree": 0}, "on_each_pair's_order": {"agree": 1, "disagree": 0}, "mean_difference": -0.05, "mean_absolute_difference_as_percent_of_the_mean_size": 0.5, "mean_absolute_difference_in_changes_between_members_as_percent_of_their_mean_size": 0.4}, "RPBE against r²SCAN": {"on_each_member's_sign": {"agree": 2, "disagree": 0}, "on_each_pair's_order": {"agree": 1, "disagree": 0}, "mean_difference": 0.365, "mean_absolute_difference_as_percent_of_the_mean_size": 3.6, "mean_absolute_difference_in_changes_between_members_as_percent_of_their_mean_size": 0.4}}}]}